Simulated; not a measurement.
{"formula": "Ba2BiO4", "space_group": "C2", "property": "infrared spectrum", "method": {"name": "r²SCAN, from the harmonic vibrations at Γ and the Born charges", "program": "dft", "known_error": "In our tests of r²SCAN on 200 measured infrared and Raman lines of 41 crystals, half of the frequencies were within 1.6% and nine in ten within 7%, soft ones worst, but no intensity was compared with a measurement."}, "notes": ["By symmetry, the optical modes are 41A + 40B, seen in both Raman and infrared spectra.", "The lines are at their harmonic, transverse frequencies. Stability away from Γ wasn't calculated. Intensities are areas, averaged over directions and for a mole of the formula as it's written. A relative one has the largest as 100. Brackets give the direction of the field that is absorbed. Only the main shares of the kinetic energy are given. A line with no motion named may still stretch bonds.", "r²SCAN can greatly overstate the polar distortion of a salt of Pb or Bi, and the frequencies and the static permittivity may then be well off.", "The remaining notes are on the crystal's structure and ground state.", "The ground state's two gaps alone don't show whether spin–orbit coupling has inverted the bands."], "caution": "Some of these results are doubtful; see the notes after them.", "values": {"infrared_active_lines": 81, "strongest_line_cm-1": null}, "structure": {"cell": {"a": 27.573, "b": 6.209, "c": 6.211, "beta": 103}, "sites": [["Ba", "4c", 0.0516, 0, 0.2902], ["Ba", "4c", 0.0522, 0.5297, 0.8173], ["Ba", "4c", 0.1984, 0.0335, 0.4581], ["Ba", "4c", 0.1993, 0.5081, 0.9323], ["Bi", "4c", 0.125, 0.0197, 0.8742], ["Bi", "4c", 0.1251, 0.5166, 0.3774], ["O", "4c", 0.041, 0.5565, 0.2634], ["O", "4c", 0.0452, 0.9921, 0.8257], ["O", "4c", 0.1135, 0.258, 0.6217], ["O", "4c", 0.1252, 0.2604, 0.1154], ["O", "4c", 0.125, 0.7772, 0.6348], ["O", "4c", 0.1342, 0.779, 0.1231], ["O", "4c", 0.2045, 0.0532, 0.9211], ["O", "4c", 0.2112, 0.467, 0.5213]], "relaxed_in": "r²SCAN", "starting_structure": "a guess, made by putting other elements into another crystal's structure, and relaxing or resizing it with learned potentials"}, "ground_state": {"method": "r²SCAN", "program": "dft", "energy_above_hull_meV_per_atom": 0, "magnetic_order": "none"}, "notes_on_the_results": {"notes": ["In r²SCAN the gap is only 0.28 eV, under the 0.3 eV that we ask of an infrared spectrum. So the spectrum's numbers are only as calculated, and none but the number of lines counts as a value.", "The second strongest line, at 249 cm⁻¹, is 84% as strong as the strongest, so a small error could make them change places.", "The Born charges, as means over directions and each element's atoms, are 2.67 for Ba, 5.05 for Bi and −2.60 for O.", "Spin–orbit coupling may invert the bands, and these values, which leave it out, could then be far off.", "The remaining notes are on the crystal's structure and ground state.", "The crystal's relaxation began in space group P1 with 28 atoms in the primitive cell, and ended within 0.03 Å of the higher symmetry of space group C2.", "In r²SCAN, a gap as narrow as this crystal's is often half the real one, or less."]}, "run_times": {"this_property": ["r²SCAN DFPT Γ-point phonons, permittivity and Born charges with their ground state (28 atoms, 50 k-points, 320-point k-mesh for the field's response in a reduced basis): 2.4 h on 16 vCPUs (AMD EPYC)."]}}